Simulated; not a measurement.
{"property": "nucleation of a metal on a surface: a small cluster, flat against heaped", "metal": "Bi", "atoms": 3, "substrate": "Cu(100)", "series": ["Bi clusters on Cu(100), by the number of atoms", "Clusters of 3 atoms on Cu(100), by the metal", "Clusters of 3 Bi atoms, by the substrate"], "slab": "The slab was cut from the bulk crystal, and its lowest 32 atoms are held. Its cell has 80 atoms.", "method": "Plane-wave PAW DFT, with a dipole correction, a 3×3 k-mesh and 0.15 eV of Gaussian smearing, from which the energies are extrapolated to none. r²SCAN+rVV10 (cutoff 450 eV) chose the structures. RPBE (420 eV) and PBEsol (420 eV) relaxed those again wherever they give a value, with no wider search. Each of these has its own lattice constant. In the DFT code each final energy had a search for lower electronic states with collinear spins, which doesn't try every magnetic order. There is no spin–orbit, zero-point or thermal term, and no vibrations were calculated. The free atom is in each method's lowest state, which needn't be the real atom's.", "search": "The learned potentials PET-MAD-S v1.6.0 and PET-OMat-S v1.0.0 (with D3) relaxed 200 random, grown and altered starts, and any that split or came within 4.3 Å of its periodic image was dropped. r²SCAN+rVV10 at 450 eV on a 2×2 k-mesh shifted off Γ began to relax 7 of their low structures, and went on with 4, of which 2 had the full settings. A potential also chose some of the relaxations' steps, but every structure here ends on DFT's own forces (at most 0.06 eV/Å, or 0.08 in the other relaxed methods).", "definitions": "A cluster is heaped if an atom sits on top of others, or stands over 1.2 Å above one and clearly further from the slab, so an upright one counts. Any other is called flat, and can be tilted, puckered or even three-dimensional. Either may be a saddle. One under which a bond of the slab has parted counts apart, as reacted. Reactions, alloying and defects weren't searched for. But for their difference, the energies are of the lower of flat and heaped, and a positive binding is a gain.", "known_errors": "This method missed our own marks against measurements. In r²SCAN+rVV10, dimers' binding on metals had a median error of 47% (0.09 eV; always guessing the measured median gives 34%), too strong in 6 of 14, with the right sign in 10 of 11 changes over 0.1 eV. Lone atoms' binding, nearly all on metals, had a median error of 26% (0.53 eV; always guessing the measured median gives 15%), too strong in 21 of 26, with the right sign in 48 of 62 changes over 0.1 eV. Whether the flat cluster of six is the lower gave the observed wetting in 50 of 59 pairs, and wrongly said 'wets' in 9 and 'does not wet' in 0, while guessing that metals alone are wetted gets 50. No nitride, silica or passivated face was among these. A search of twice the effort from another seed, on 25 random pairs of this sort, ended over 0.1 eV lower for 8 of 129 structures and as much higher for 1 (by at most 1.2 eV, or 11% of that one's binding against free atoms). It found 6 forms that the first hadn't, and missed 3. With a denser mesh (and a metal one layer thicker) or a wider sheet, the binding per atom of 12 clusters of four against free atoms moved by at most 0.09 eV (2%). Heaped less flat moved by at most 0.11 eV (10% of its mean size), but for one case whose new search missed the lowest heap, by 2.0 eV.", "energies_eV": {"binding per atom, against lone adatoms": {"r²SCAN+rVV10": 0.08, "RPBE": 0.08, "PBEsol": 0.1}, "binding of the last atom, against a lone adatom": {"r²SCAN+rVV10": 0.04, "RPBE": 0.03, "PBEsol": 0.06}, "binding per atom, against free atoms": {"r²SCAN+rVV10": 3.46, "RPBE": 2.75, "PBEsol": 3.76}}, "agreement_on_the_sign": {"binding per atom, against lone adatoms": "all 3 methods agree"}, "forms_not_found": {"heaped": "The potentials' search gave no heaped structure, so DFT tried none."}, "structures_in_r²SCAN+rVV10": {"surface_cell_ang": [[10.07, 0.0], [0.0, 10.07]], "flat": {"shape": "planar", "raised_atoms": 0, "distances_between_neighbours_ang": [3.1, 3.44], "each_atom's_nearest_in_the_slab_ang": ["Cu 2.64, Cu 2.69, Cu 2.83, Cu 2.92", "Cu 2.63, Cu 2.65, Cu 2.78, Cu 2.82", "Cu 2.66, Cu 2.67, Cu 2.68, Cu 2.69"], "heights_over_the_clean_slab's_highest_atom_but_H_ang": [2.14, 2.09, 2.01], "largest_move_of_a_slab_atom_but_H_ang": 0.12, "bader_charge_e": 0.24, "atoms'_Hirshfeld_moments_muB": [0.0, 0.0, 0.0], "moment_of_the_cell_muB": 0.0, "work_function_eV": 4.33, "binding_within_the_cluster_lifted_off_and_frozen_eV": 2.56, "binding_of_that_frozen_cluster_to_the_slab_eV": 7.82, "distance_to_its_periodic_image_ang": 5.4, "atoms_from_its_middle_ang": ["Bi 0.31 -0.93 0.06", "Bi -2.79 -0.80 0.01", "Bi 2.48 1.73 -0.07"], "nearest_slab_atoms_ang": ["Cu -3.81 0.49 -2.05", "Cu 1.27 -2.14 -2.08", "Cu -3.82 -2.12 -2.04", "Cu 1.22 3.00 -2.03", "Cu 3.78 2.98 -2.04", "Cu 1.24 0.43 -2.06", "Cu 3.79 0.42 -2.03", "Cu -1.28 0.46 -1.96", "Cu -1.27 -2.13 -1.96"]}}, "lone_adatom": {"binding_against_the_free_atom_eV": {"r²SCAN+rVV10": 3.38, "RPBE": 2.67, "PBEsol": 3.66}, "in_r²SCAN+rVV10": {"each_atom's_nearest_in_the_slab_ang": ["Cu 2.63, Cu 2.63, Cu 2.63, Cu 2.63"], "heights_over_the_clean_slab's_highest_atom_but_H_ang": [1.93], "largest_move_of_a_slab_atom_but_H_ang": 0.07, "bader_charge_e": 0.07, "atoms'_Hirshfeld_moments_muB": [0.0], "moment_of_the_cell_muB": 0.0, "work_function_eV": 4.51}}, "free_atom's_unpaired_electrons": {"r²SCAN+rVV10": 3.0, "RPBE": 3.0, "PBEsol": 3.0}, "clean_slab_in_r²SCAN+rVV10": {"work_function_eV": 4.6}, "other_runs": "Those of the lone adatom, the clean slab and the other references are in this pair's record of two atoms, and each smaller cluster's in its own.", "run_times": ["search for a cluster's structures on the learned potential PET-MAD-S v1.6.0 (83 atoms): 337 s on 8 vCPUs (Intel Xeon).", "search for a cluster's structures on the learned potential PET-OMat-S v1.0.0 (83 atoms): 237 s on 8 vCPUs (AMD EPYC).", "r²SCAN+rVV10 points of a first look at a cluster (first steps chosen on PET-MAD-S v1.6.0, corrected to them), in the DFT code, 4 runs (83 atoms): 145 to 210 s each on 8 vCPUs (AMD EPYC 9755, Intel Xeon).", "r²SCAN+rVV10 points of a first look at a cluster (first steps chosen on PET-OMat-S v1.0.0, corrected to them), in the DFT code, 3 runs (83 atoms): 113 to 127 s each on 8 vCPUs (Intel Xeon).", "r²SCAN+rVV10 points that relax a cluster, with the search for lower states (first steps chosen on PET-OMat-S v1.0.0, corrected to them), in the DFT code (83 atoms): 1,189 s on 16 vCPUs (Intel Xeon).", "r²SCAN+rVV10 points that relax a cluster, with the search for lower states (first steps chosen on PET-MAD-S v1.6.0, corrected to them), in the DFT code (83 atoms): 565 s on 16 vCPUs (AMD EPYC).", "RPBE points that relax a cluster, with the search for lower states (first steps chosen on PET-MAD-S v1.6.0, corrected to them), in the DFT code (83 atoms): 449 s on 16 vCPUs (Intel Xeon).", "PBEsol points that relax a cluster, with the search for lower states (first steps chosen on PET-MAD-S v1.6.0, corrected to them), in the DFT code (83 atoms): 321 s on 16 vCPUs (AMD EPYC).", "r²SCAN+rVV10 single points of a cluster lifted off its slab, with the search for lower states, in the DFT code (3 atoms): 134 s on 8 vCPUs (Intel Xeon)."]}